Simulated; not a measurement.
{"material": "P4/nmm AgLaOS(103) on P-3m1 AgScSe₂(10-14)", "family": "junctions of semiconductors and insulators", "design": {"substrate": "AgScSe2", "film": "AgLaOS", "fit": 1}, "method": "One abrupt interface between two stoichiometric slabs in vacuum, at 0 K, with the film strained to the substrate. Indices are on the axes of each space group's standard setting. Each crystal was relaxed beforehand in r²SCAN+rVV10 in VASP. The learned potential PET-MAD ranked its faces and endings, and with D3 chose the arrangement, and but for magnetic metals and some other magnets set the film's thinning and inner displacements and each slab's far face, which DFT holds as they are. r²SCAN+rVV10 in our DFT code (PAW, 480 eV, dipole correction) relaxed up to 6 Å on each side of the interface, and the same atoms of each slab alone, for up to three pairs of endings. The values are those of the pair with the highest work of separation less the cost of its two cuts, which is the potential's less what the bare slabs gain in DFT. Band edges are those of the unstrained bulk crystals in HSE06, plus any spin–orbit shift from r²SCAN in VASP, lined up by the atoms' potentials in each slab's middle, and followed to the interface along any field there.", "check_against_measurements": {"summary": "The valence offsets were compared with published measurements on 103 pairs, whatever face was measured, and the conduction offsets on 40, many of them derived from measured gaps. They were 0.91 and 0.93 eV off (root mean square). Half of the valence offsets were within 0.38 eV, but 19 missed by over 1 eV, and the worst by 3.9 eV. Sorted afterwards, those with a face that is said to be made neutral by a partly filled plane, or with a warning of a field, did no better than predicting no change, and those with a gap of over 6 eV were about 1.2 eV off. The work and the dipole are unchecked. About a fifth of the library was added after this comparison: most of its magnets, ordered alloys and semimetals, every crystal of over 24 atoms, and those with Pr, Nd or a noble gas.", "properties": {"valence offset": {"bar": "missed, with a mean error in a change of 0.92 eV, against a bar of 0.35 and 1.76 for predicting no change", "least_change_taken_as_resolved": "0.95 eV"}, "conduction offset": {"bar": "missed, with a mean error in a change of 0.70 eV, against a bar of 0.35 and 1.42 for predicting no change", "least_change_taken_as_resolved": "0.95 eV"}}}, "warnings": ["Nothing tests how far the two crystals would react in time, or whether this interface could be grown. Other faces, endings or oxygen contents can give very different values."], "caution": "Some of these results are doubtful; see the notes after them.", "substrate": {"formula": "AgScSe2", "space_group": "P-3m1", "lattice_lengths_A": [3.885, 3.885, 6.591], "face": "(10-14)", "cells_in_the_ending": 1, "outer_planes_before_relaxing": "Se, AgSc at 0.9 Å, Se₂ at 1.6 Å, AgSc at 2.4 Å (the cut goes through a plane of Se₂, and leaves it partly filled, with Se)", "on_the_relaxed_bare_face": "each element's outermost atom lies at a depth of 0.0 Å for Se, 0.9 Å for Ag and 1.0 Å for Sc", "hse06_gap_eV": 1.35, "r2scan_rvv10_gap_without_spin_orbit_coupling_eV": 0.91, "spin_orbit_coupling_included": true, "bare_ionisation_energy_eV": 5.15, "bare_electron_affinity_eV": 3.8}, "film": {"formula": "AgLaOS", "space_group": "P4/nmm", "lattice_lengths_A": [4.052, 4.052, 9.009], "face": "(103)", "cells_in_the_ending": 1, "outer_planes_before_relaxing": "Ag, LaOS at 1.3 Å, AgLaOS at 2.3 Å", "on_the_relaxed_bare_face": "each element's outermost atom lies at a depth of 0.0 Å for Ag, 0.5 Å for O, 0.6 Å for S and 0.9 Å for La", "note": "The lattice lengths are the unstrained crystal's, and the bare levels the strained film's.", "hse06_gap_eV": 2.39, "r2scan_rvv10_gap_without_spin_orbit_coupling_eV": 1.77, "spin_orbit_coupling_included": true, "bare_ionisation_energy_eV": 4.87, "bare_electron_affinity_eV": 2.48}, "fit": "1 cell of AgLaOS(103) on 1 of AgScSe₂(10-14), with [010] along [1-210], in 58.2 Å² and 124 atoms; the film is strained by −1.0% and −4.1% in the plane and +2.9% along its normal", "values": {"valence_offset_eV": -0.83, "conduction_offset_eV": 0.21, "work_of_separation_J_per_m2": 1.41, "shortest_distance_across_A": 1.96, "interface_dipole_eV": -1.11, "alignment": "straddling (type I), with the lower conduction edge in AgScSe₂ and the higher valence edge in AgScSe₂"}, "standard_errors": {"work_of_separation_J_per_m2": 0.02, "valence_offset_eV": 0.01, "conduction_offset_eV": 0.01, "interface_dipole_eV": 0.26}, "definitions": {"valence_offset_eV": "The film's valence edge less the substrate's.", "conduction_offset_eV": "The film's conduction edge less the substrate's.", "work_of_separation_J_per_m2": "The energy to part the interface into two relaxed slabs, with the film still strained.", "shortest_distance_across_A": "The shortest distance between an atom of the substrate and one of the film.", "interface_dipole_eV": "How far joining raises the film's levels against the substrate's, from where a common vacuum level puts them.", "standard_errors": "Rough allowances for tied endings, a field in a slab, charge in r²SCAN's bands or a semimetal's gap on the k-mesh. They aren't statistical, and leave out the method's own error."}, "search": ["the learned potential PET-MAD, with D3's dispersion, relaxed 32 placings of 2 pairs of endings, and has a work of separation of 1.44 J/m² for this one", "AgScSe₂ ends, before relaxing and in one cell of its face, in Se, AgSc at 0.9 Å, Se₂ at 1.6 Å, AgSc at 2.4 Å (the cut goes through a plane of Se₂, and leaves it partly filled, with Se)", "AgLaOS ends, before relaxing and in one cell of its face, in Ag, LaOS at 1.3 Å, AgLaOS at 2.3 Å"], "other_endings": ["in the same DFT with AgLaOS ending in AgLaOS, AgLaOS at 1.1 Å, AgLaOS at 2.5 Å, which ranks 0.02 J/m² behind: valence offset −0.81 eV, conduction offset +0.24 eV, dipole −0.59 eV and work of separation 1.37 J/m², with a bare ionisation energy of 5.37 eV for AgLaOS and O–Sc nearest across (its joined cell's furthest atom, of Ag, moved 1.00 Å; less sure, for a rearranged bare slab)", "another pair of endings ties with the first, in this ranking or in the potential's alone, so its values could have come first"], "bonding": "shortest distance across 1.96 Å (O–Sc, the film's atom first); contacts within 1.17 times their covalent radii and 0.7 Å of both atoms' shortest: O–Sc 1.7 per nm² at 1.96 Å, S–Ag 3.4 per nm² at 2.61–2.66 Å, Ag–Se 3.4 per nm² at 2.67–2.71 Å, Ag–Ag 10.3 per nm² at 2.82–3.24 Å, La–Se 5.2 per nm² at 3.00–3.53 Å", "structure": {"cell_A": [[3.885, 0.0, 0.0], [0.0, 14.986, 0.0], [0.0, 0.0, 56.0]], "symbols": "Se Ag Sc Se Se Ag Sc Se Se Ag Sc Se Se Ag Sc Se Se Ag Sc Se Se Ag Sc Se Se Ag Sc Se Se Ag Sc Se Se Ag Sc Se Se Ag Sc Se Se Ag Sc Se Se Ag Sc Se Se Ag Sc Se Se Ag Sc Se Se Ag Sc Se Ag O S La La S Ag O Ag O S La La S Ag O Ag O S La La S Ag O Ag O S La La S Ag O Ag O S La La S Ag O Ag O S La La S Ag O Ag O S La La S Ag O Ag O S La La S O Ag", "substrate_atoms": 60, "positions_from_the_learned_potential_A": [[1.94, 11.6, 6.86], [0.01, 2.42, 7.96], [0.0, 10.14, 7.89], [3.88, 14.81, 8.21], [1.94, 8.29, 8.46], [1.94, 5.84, 9.33], [1.94, 13.13, 8.99], [1.94, 3.06, 9.65], [0.0, 11.53, 10.11], [3.88, 8.64, 10.55], [3.88, 1.13, 10.61], [3.88, 5.88, 11.3], [1.94, 14.54, 11.47], [1.94, 11.71, 12.13], [1.94, 4.23, 12.16], [1.94, 8.93, 12.69], [0.0, 2.54, 12.99], [-0.0, 14.74, 13.58], [0.0, 7.25, 13.58], [3.89, 11.95, 14.17], [1.94, 5.56, 14.47], [1.94, 2.78, 15.06], [1.94, 10.27, 15.06], [1.94, 14.97, 15.65], [0.0, 8.59, 15.95], [-0.0, 5.8, 16.54], [-0.0, 13.29, 16.54], [3.89, 3.01, 17.13], [1.94, 11.61, 17.43], [1.94, 8.82, 18.02], [1.94, 1.33, 18.02], [1.94, 6.03, 18.61], [0.0, 14.63, 18.91], [-0.0, 11.84, 19.5], [-0.0, 4.35, 19.5], [3.89, 9.05, 20.09], [1.94, 2.66, 20.39], [1.94, 14.86, 20.98], [1.94, 7.37, 20.98], [1.94, 12.08, 21.57], [0.0, 5.69, 21.87], [-0.0, 2.9, 22.46], [-0.0, 10.39, 22.46], [3.89, 0.11, 23.05], [1.94, 8.71, 23.35], [2.0, 5.87, 23.91], [1.96, 13.4, 23.89], [1.97, 3.01, 24.59], [0.04, 11.75, 24.78], [3.75, 8.94, 25.43], [0.03, 1.39, 25.5], [0.11, 6.14, 25.86], [1.95, 14.67, 26.35], [2.07, 12.06, 26.91], [2.02, 4.5, 26.84], [2.18, 9.59, 27.63], [0.02, 2.74, 27.89], [2.46, 0.95, 29.74], [0.25, 7.71, 28.25], [2.18, 6.02, 28.86], [2.21, 11.59, 49.14], [2.21, 2.71, 48.54], [0.27, 12.86, 48.51], [2.21, 0.39, 48.22], [0.27, 3.51, 47.58], [2.21, 5.97, 47.59], [2.21, 8.6, 47.27], [0.27, 1.14, 47.28], [0.26, 6.95, 46.11], [2.21, 14.49, 46.1], [0.27, 9.68, 46.04], [2.21, 12.09, 45.86], [0.27, 0.26, 45.02], [2.21, 2.72, 45.08], [2.21, 5.34, 44.97], [0.27, 12.9, 44.84], [0.26, 3.8, 43.59], [2.21, 11.23, 43.67], [0.27, 6.39, 43.45], [2.21, 8.87, 43.42], [0.27, 12.0, 42.64], [2.21, 14.48, 42.61], [2.21, 2.12, 42.43], [0.27, 9.65, 42.39], [0.27, 0.53, 41.13], [2.21, 8.01, 41.19], [0.27, 3.17, 40.97], [2.21, 5.65, 40.93], [0.27, 8.78, 40.16], [2.21, 11.26, 40.13], [2.21, 13.88, 39.95], [0.27, 6.42, 39.91], [0.27, 12.29, 38.64], [2.21, 4.79, 38.71], [0.27, 14.93, 38.49], [2.21, 2.43, 38.45], [0.27, 5.55, 37.68], [2.21, 8.03, 37.64], [2.21, 10.65, 37.46], [0.27, 3.2, 37.43], [0.27, 9.06, 36.16], [2.21, 1.56, 36.22], [0.27, 11.7, 36.01], [2.21, 14.19, 35.97], [0.26, 2.34, 35.21], [2.22, 4.8, 35.38], [2.22, 7.36, 34.96], [0.26, 14.98, 34.92], [0.29, 5.51, 33.94], [2.21, 13.35, 33.71], [0.27, 8.54, 33.62], [2.22, 11.01, 33.52], [0.25, 14.14, 32.67], [2.13, 1.54, 32.32], [2.3, 3.98, 32.37], [0.28, 11.75, 32.42], [0.46, 2.91, 30.51], [2.22, 10.04, 31.3], [0.3, 5.36, 31.49], [2.22, 7.64, 31.39], [0.27, 10.8, 30.27], [2.34, 13.34, 30.01], [0.26, 8.34, 30.12], [0.31, 13.98, 28.39]], "relaxed_positions_A": [[1.94, 11.6, 6.86], [0.01, 2.42, 7.96], [0.0, 10.14, 7.89], [3.88, 14.81, 8.21], [1.94, 8.29, 8.46], [1.94, 5.84, 9.33], [1.94, 13.13, 8.99], [1.94, 3.06, 9.65], [0.0, 11.53, 10.11], [3.88, 8.64, 10.55], [3.88, 1.13, 10.61], [3.88, 5.88, 11.3], [1.94, 14.54, 11.47], [1.94, 11.71, 12.13], [1.94, 4.23, 12.16], [1.94, 8.93, 12.69], [0.0, 2.54, 12.99], [0.0, 14.74, 13.58], [0.0, 7.25, 13.58], [3.89, 11.95, 14.17], [1.94, 5.56, 14.47], [1.94, 2.78, 15.06], [1.94, 10.27, 15.06], [1.94, 14.97, 15.65], [0.0, 8.59, 15.95], [0.0, 5.8, 16.54], [0.0, 13.29, 16.54], [3.89, 3.01, 17.13], [1.94, 11.61, 17.43], [1.94, 8.82, 18.02], [1.94, 1.33, 18.02], [1.94, 6.03, 18.61], [0.0, 14.63, 18.91], [0.0, 11.84, 19.5], [0.0, 4.35, 19.5], [3.89, 9.05, 20.09], [1.94, 2.66, 20.39], [1.94, 14.86, 20.98], [1.94, 7.37, 20.98], [1.94, 12.08, 21.57], [0.0, 5.69, 21.87], [0.0, 2.9, 22.46], [0.0, 10.39, 22.46], [3.89, 0.11, 23.05], [1.94, 8.71, 23.35], [2.0, 5.88, 23.9], [1.96, 13.39, 23.9], [1.96, 3.01, 24.57], [0.03, 11.74, 24.8], [3.8, 8.93, 25.44], [0.02, 1.39, 25.48], [0.1, 6.14, 25.84], [1.93, 14.68, 26.34], [2.09, 12.08, 26.94], [2.02, 4.49, 26.83], [2.16, 9.58, 27.62], [0.02, 2.75, 27.88], [2.45, 0.97, 29.75], [0.23, 7.68, 28.26], [2.17, 6.01, 28.87], [2.22, 11.59, 49.15], [2.22, 2.71, 48.55], [0.28, 12.86, 48.52], [2.21, 0.38, 48.23], [0.27, 3.5, 47.59], [2.22, 5.97, 47.6], [2.21, 8.6, 47.28], [0.27, 1.13, 47.29], [0.27, 6.95, 46.12], [2.22, 14.48, 46.11], [0.27, 9.68, 46.05], [2.21, 12.09, 45.87], [0.27, 0.26, 45.03], [2.22, 2.72, 45.09], [2.21, 5.34, 44.98], [0.27, 12.89, 44.85], [0.27, 3.8, 43.6], [2.21, 11.23, 43.68], [0.27, 6.39, 43.46], [2.21, 8.87, 43.43], [0.27, 12.0, 42.65], [2.21, 14.48, 42.62], [2.21, 2.11, 42.44], [0.27, 9.64, 42.4], [0.27, 0.52, 41.14], [2.21, 8.01, 41.2], [0.27, 3.16, 40.98], [2.21, 5.65, 40.95], [0.27, 8.77, 40.17], [2.21, 11.26, 40.14], [2.21, 13.87, 39.96], [0.27, 6.42, 39.92], [0.27, 12.29, 38.65], [2.21, 4.78, 38.72], [0.27, 14.92, 38.5], [2.21, 2.42, 38.46], [0.27, 5.55, 37.69], [2.21, 8.03, 37.65], [2.21, 10.65, 37.48], [0.27, 3.2, 37.44], [0.27, 9.06, 36.17], [2.21, 1.56, 36.23], [0.27, 11.7, 36.02], [2.21, 14.18, 35.98], [0.27, 2.34, 35.21], [2.22, 4.8, 35.37], [2.22, 7.37, 35.03], [0.26, 14.98, 34.92], [0.3, 5.61, 33.92], [2.21, 13.35, 33.72], [0.27, 8.53, 33.61], [2.22, 11.01, 33.52], [0.26, 14.13, 32.67], [2.09, 1.55, 32.32], [2.31, 3.99, 32.42], [0.28, 11.74, 32.42], [0.48, 2.91, 30.5], [2.22, 10.02, 31.3], [0.3, 5.35, 31.48], [2.21, 7.63, 31.39], [0.28, 10.78, 30.27], [2.36, 13.36, 30.01], [0.26, 8.33, 30.11], [0.33, 14.02, 28.42]], "largest_force_eV_per_A": 0.055}, "notes_on_the_results": {"warnings": ["AgScSe₂'s bare levels, and so the dipole, are those of its partly filled plane, and may be far from a real surface's. So may the line-up, where the crystals hardly bond.", "Alone, the slab of AgLaOS carries a field, by which its bare levels were moved 0.12 eV.", "In the slab of AgLaOS, the elements' potentials have shifted from the bulk's by amounts that differ by 0.39 eV, and their mean places its edges.", "The joined cell has rearranged, moving an atom of Ag in AgScSe₂ by 2.2 Å, and another search could end elsewhere.", "Alone, the slab of AgScSe₂ has rearranged, moving an atom of Ag by 2.3 Å. Its bare levels are that slab's, and the work is measured against it."]}, "run_times": ["structure search with the learned potential PET-MAD and D3 (124 atoms): 235 s on 16 vCPUs (AMD EPYC).", "r²SCAN+rVV10 potentials and edges of a bulk crystal in our DFT code, 2 runs (4 to 8 atoms): 3 to 13 s each on 16 vCPUs (AMD EPYC, Intel Xeon).", "HSE06 band edges of a bulk crystal in our DFT code, 2 runs (4 to 8 atoms): 14 to 17 s each on 16 vCPUs (AMD EPYC, Intel Xeon).", "r²SCAN+rVV10 relaxation of a slab in our DFT code, 5 runs (60 to 124 atoms): 98 to 566 s each on 16 vCPUs (Intel Xeon).", "r²SCAN+rVV10 single point of a slab in our DFT code, 5 runs (60 to 124 atoms): 94 to 483 s each on 16 vCPUs (AMD EPYC, Intel Xeon)."]}